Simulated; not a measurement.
{"series": "added HX (0.8 per nm², or 1/4 for each (1×1) cell of the unreconstructed face), on bare Cu₂O(111)", "what_changes": "the halogen X", "about": "These values are gathered from the members' own records, and the series may have further members that aren't given here. A pair of members is compared in the methods that have both. The methods disagree on it if two put it in opposite orders, each by more than any stated margin, and it's otherwise too close to tell if one is within that margin. Signs are counted likewise. A percentage is null where the mean size is within the margin. Agreement between methods doesn't show that they're right.", "quantities": [{"quantity": "the mean energy of HX(g) → HX(surface, split or whole), in eV", "methods_and_checks": ["r²SCAN+rVV10, on the lowest structures that a search on learned potentials and DFT's relaxations found. A mean or a change counts from the starting surface. RPBE, rev-vdW-DF2 and HSE06 are single points on the r²SCAN+rVV10 structures and lattice, and of those only rev-vdW-DF2 has dispersion. The cell keeps the untreated lattice, so a modified layer can be strained. Energies have no zero-point, thermal or spin–orbit terms, and none is a barrier. These values haven't been checked against measurements."], "members": [{"member": "F", "note": "Back bonds broken in the cell: 15. Added atoms that lie beneath a neighbour, other than H on N, O or a halogen: 0. Atoms other than H, N, O, S and halogens that lie over 1.2 Å from the starting places that they best match: 5 Cu (up to 6.2 Å; 1 lifted by over 1.5 Å, and at most 2.1). Still whole: 0 of the 1 HF. New bonds among the surface's own atoms: 15 Cu–Cu and 2 Cu–O. These changes count from a shifted, turned or mirrored copy of the starting surface, which is nearer to this structure. Its own record lists a doubt.", "r²SCAN+rVV10": -1.29, "RPBE": -1.13, "rev-vdW-DF2": -1.17, "HSE06": -0.5}, {"member": "Cl", "note": "Back bonds broken in the cell: 10. Added atoms that lie beneath a neighbour, other than H on N, O or a halogen: 0. Atoms other than H, N, O, S and halogens that lie over 1.2 Å from the starting places that they best match: 4 Cu (up to 2.6 Å; 1 lifted by over 1.5 Å, and at most 1.5). Still whole: 0 of the 1 HCl. New bonds among the surface's own atoms: 13 Cu–Cu and 2 Cu–O. Its own record lists a doubt.", "r²SCAN+rVV10": -2.26, "RPBE": -1.97, "rev-vdW-DF2": -2.13, "HSE06": -1.46}, {"member": "Br", "note": "Back bonds broken in the cell: 10. Added atoms that lie beneath a neighbour, other than H on N, O or a halogen: 0. Atoms other than H, N, O, S and halogens that lie over 1.2 Å from the starting places that they best match: 4 Cu (up to 2.5 Å; 1 lifted by over 1.5 Å, and at most 1.5). Still whole: 0 of the 1 HBr. New bonds among the surface's own atoms: 13 Cu–Cu and 2 Cu–O. Its own record lists a doubt.", "r²SCAN+rVV10": -2.51, "RPBE": -2.19, "rev-vdW-DF2": -2.36, "HSE06": -1.7}], "agreement": {"margin": 0.03, "all methods": {"on_each_member's_sign": {"agree": 3, "disagree": 0}, "on_each_pair's_order": {"agree": 3, "disagree": 0}}, "RPBE against r²SCAN+rVV10": {"on_each_member's_sign": {"agree": 3, "disagree": 0}, "on_each_pair's_order": {"agree": 3, "disagree": 0}, "mean_difference": 0.257, "mean_absolute_difference_as_percent_of_the_mean_size": 12.7, "mean_absolute_difference_in_changes_between_members_as_percent_of_their_mean_size": 13.1}, "rev-vdW-DF2 against r²SCAN+rVV10": {"on_each_member's_sign": {"agree": 3, "disagree": 0}, "on_each_pair's_order": {"agree": 3, "disagree": 0}, "mean_difference": 0.133, "mean_absolute_difference_as_percent_of_the_mean_size": 6.6, "mean_absolute_difference_in_changes_between_members_as_percent_of_their_mean_size": 2.5}, "HSE06 against r²SCAN+rVV10": {"on_each_member's_sign": {"agree": 3, "disagree": 0}, "on_each_pair's_order": {"agree": 3, "disagree": 0}, "mean_difference": 0.8, "mean_absolute_difference_as_percent_of_the_mean_size": 39.6, "mean_absolute_difference_in_changes_between_members_as_percent_of_their_mean_size": 1.6}}}, {"quantity": "the rise of the vacuum level over the slab's inside, in eV", "methods_and_checks": ["r²SCAN+rVV10, on the lowest structures that a search on learned potentials and DFT's relaxations found. A mean or a change counts from the starting surface. RPBE, rev-vdW-DF2 and HSE06 are single points on the r²SCAN+rVV10 structures and lattice, and of those only rev-vdW-DF2 has dispersion. The cell keeps the untreated lattice, so a modified layer can be strained. Energies have no zero-point, thermal or spin–orbit terms, and none is a barrier. These values haven't been checked against measurements. A rebuilt layer's shift of levels depends on the structure that its search ended in, which all the methods share. In 76 such layers a second search moved it by a mean 22% (0.24 eV) in r²SCAN+rVV10, and by up to 2 eV, with a change of sign. It moved 78 plain overlayers' shifts by a mean 4%, and seven of those by 0.05 to 0.5 eV."], "members": [{"member": "F", "note": "Its own record lists a doubt.", "r²SCAN+rVV10": -0.07, "RPBE": -0.02, "rev-vdW-DF2": -0.03, "HSE06": -0.05}, {"member": "Cl", "note": "Its own record lists a doubt.", "r²SCAN+rVV10": -0.06, "RPBE": -0.01, "rev-vdW-DF2": -0.05, "HSE06": -0.01}, {"member": "Br", "note": "Its own record lists a doubt.", "r²SCAN+rVV10": -0.08, "RPBE": -0.04, "rev-vdW-DF2": -0.09, "HSE06": -0.04}], "agreement": {"margin": 0.03, "all methods": {"on_each_member's_sign": {"agree": 1, "disagree": 0, "too_close_to_tell": 2}, "on_each_pair's_order": {"agree": 0, "disagree": 0, "too_close_to_tell": 3}}, "RPBE against r²SCAN+rVV10": {"on_each_member's_sign": {"agree": 1, "disagree": 0, "too_close_to_tell": 2}, "on_each_pair's_order": {"agree": 0, "disagree": 0, "too_close_to_tell": 3}, "mean_difference": 0.0467, "mean_absolute_difference_as_percent_of_the_mean_size": 66.7, "mean_absolute_difference_in_changes_between_members_as_percent_of_their_mean_size": null}, "rev-vdW-DF2 against r²SCAN+rVV10": {"on_each_member's_sign": {"agree": 2, "disagree": 0, "too_close_to_tell": 1}, "on_each_pair's_order": {"agree": 0, "disagree": 0, "too_close_to_tell": 3}, "mean_difference": 0.0133, "mean_absolute_difference_as_percent_of_the_mean_size": 28.6, "mean_absolute_difference_in_changes_between_members_as_percent_of_their_mean_size": null}, "HSE06 against r²SCAN+rVV10": {"on_each_member's_sign": {"agree": 2, "disagree": 0, "too_close_to_tell": 1}, "on_each_pair's_order": {"agree": 0, "disagree": 0, "too_close_to_tell": 3}, "mean_difference": 0.0367, "mean_absolute_difference_as_percent_of_the_mean_size": 52.4, "mean_absolute_difference_in_changes_between_members_as_percent_of_their_mean_size": null}}}, {"quantity": "the energy to take off CuX(g), in eV", "methods_and_checks": ["r²SCAN+rVV10. Each value is one local removal from the lowest structure that a search found, with ligands from within 5 Å. What stays behind was only relaxed, so a value is an upper bound, and can jump by several eV between members with the atom that was within reach and how well its hole heals. All the methods share those structures, so their agreement doesn't make such a jump a trend in etching. None has been checked against a measurement. RPBE, rev-vdW-DF2 and HSE06 are single points on the r²SCAN+rVV10 structures and lattice, and of those only rev-vdW-DF2 has dispersion. The cell keeps the untreated lattice, so a modified layer can be strained. Energies have no zero-point, thermal or spin–orbit terms, and none is a barrier."], "members": [{"member": "F", "note": "Bonds cut: 1 Cu–O, 3 Cu–Cu and 2 Cu–F. It had none of its 1 ligand, and took 1 from other atoms. Its own record lists a doubt.", "r²SCAN+rVV10": 3.77, "RPBE": 2.24, "rev-vdW-DF2": 3.1, "HSE06": 3.14}, {"member": "Cl", "note": "Bonds cut: 1 Cu–O, 4 Cu–Cu and 1 Cu–Cl. It had 1 of its 1 ligand already. Its own record lists a doubt.", "r²SCAN+rVV10": 3.76, "RPBE": 2.14, "rev-vdW-DF2": 3.13, "HSE06": 2.98}, {"member": "Br", "note": "Bonds cut: 1 Cu–O, 4 Cu–Cu and 1 Cu–Br. It had 1 of its 1 ligand already. Its own record lists a doubt.", "r²SCAN+rVV10": 3.77, "RPBE": 2.13, "rev-vdW-DF2": 3.14, "HSE06": 2.95}], "agreement": {"margin": 0.03, "all methods": {"on_each_member's_sign": {"agree": 3, "disagree": 0}, "on_each_pair's_order": {"agree": 0, "disagree": 1, "too_close_to_tell": 2}}, "RPBE against r²SCAN+rVV10": {"on_each_member's_sign": {"agree": 3, "disagree": 0}, "on_each_pair's_order": {"agree": 0, "disagree": 0, "too_close_to_tell": 3}, "mean_difference": -1.6, "mean_absolute_difference_as_percent_of_the_mean_size": 42.4, "mean_absolute_difference_in_changes_between_members_as_percent_of_their_mean_size": null}, "rev-vdW-DF2 against r²SCAN+rVV10": {"on_each_member's_sign": {"agree": 3, "disagree": 0}, "on_each_pair's_order": {"agree": 0, "disagree": 0, "too_close_to_tell": 3}, "mean_difference": -0.643, "mean_absolute_difference_as_percent_of_the_mean_size": 17.1, "mean_absolute_difference_in_changes_between_members_as_percent_of_their_mean_size": null}, "HSE06 against r²SCAN+rVV10": {"on_each_member's_sign": {"agree": 3, "disagree": 0}, "on_each_pair's_order": {"agree": 0, "disagree": 0, "too_close_to_tell": 3}, "mean_difference": -0.743, "mean_absolute_difference_as_percent_of_the_mean_size": 19.7, "mean_absolute_difference_in_changes_between_members_as_percent_of_their_mean_size": null}}}]}